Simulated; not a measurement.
{"material": "R3c BiAlO₃(11-20) on P2/c YTaO₄(001)", "family": "junctions of semiconductors and insulators", "design": {"substrate": "YTaO4", "film": "BiAlO3", "fit": 1}, "method": "One abrupt interface between two stoichiometric slabs in vacuum, at 0 K, with the film strained to the substrate. Indices are on the axes of each space group's standard setting. Each crystal was relaxed beforehand in r²SCAN+rVV10 in VASP. The learned potential PET-MAD ranked its faces and endings, and with D3 chose the arrangement, and but for magnetic metals and some other magnets set the film's thinning and inner displacements and each slab's far face, which DFT holds as they are. r²SCAN+rVV10 in our DFT code (PAW, 480 eV, dipole correction) relaxed up to 6 Å on each side of the interface, and the same atoms of each slab alone, for up to three pairs of endings. The values are those of the pair with the highest work of separation less the cost of its two cuts, which is the potential's less what the bare slabs gain in DFT. That pair's bare film is then compared, by its shape, with a table, made once beforehand, of the substrates that this library's calculations relaxed for the same cut of its face. Here the most like of them lies clearly above the lowest in a cell that tiles this one, of those with no more paired anions. So the film is also started from that lowest slab, strained to fit, and relaxed and run in the same way as the search's. It ends 0.26 J/m² lower, so the work of separation, the film's bare levels and the dipole are that film's. The field that carries the film's band edges to the interface in the joined cell is still fitted with the search's own film. Band edges are those of the unstrained bulk crystals in HSE06, plus any spin–orbit shift, lined up by the atoms' potentials in each slab's middle, and followed to the interface along any field there. The spin–orbit shifts of BiAlO₃ are HSE06's own, on that build. They're how far the whole zone's edges move, against the mean potential, when the coupling is turned on. The spin–orbit shifts of YTaO₄ are from r²SCAN in VASP.", "check_against_measurements": {"summary": "The valence offsets were compared with published measurements on 103 pairs, whatever face was measured, and the conduction offsets on 40, many of them derived from measured gaps. They were 0.91 and 0.93 eV off (root mean square). Half of the valence offsets were within 0.38 eV, but 19 missed by over 1 eV, and the worst by 3.9 eV. Sorted afterwards, those with a face that is said to be made neutral by a partly filled plane, or with a warning of a field, did no better than predicting no change, and those with a gap of over 6 eV were about 1.2 eV off. The work and the dipole are unchecked. About a fifth of the library was added after this comparison: most of its magnets, ordered alloys and semimetals, every crystal of over 24 atoms, and those with Pr, Nd or a noble gas.", "properties": {"valence offset": {"bar": "missed, with a mean error in a change of 0.92 eV, against a bar of 0.35 and 1.76 for predicting no change", "least_change_taken_as_resolved": "0.95 eV"}, "conduction offset": {"bar": "missed, with a mean error in a change of 0.70 eV, against a bar of 0.35 and 1.42 for predicting no change", "least_change_taken_as_resolved": "0.95 eV"}}}, "known_limit": "Our DFT code often warns that a k-mesh, which is shifted off Γ, lacks the crystal's symmetry. For 107 bulk crystals with that warning, the HSE06 gaps were within 0.1 eV of VASP's. Its effect on the slabs is untested.", "warnings": ["Nothing tests how far the two crystals would react in time, or whether this interface could be grown. Other faces, endings or oxygen contents can give very different values."], "caution": "Some of these results are doubtful; see the notes after them.", "substrate": {"formula": "YTaO4", "space_group": "P2/c", "lattice_lengths_A": [5.108, 5.432, 5.293], "face": "(001)", "cells_in_the_ending": 1, "outer_planes_before_relaxing": "O, O at 0.5 Å, YTa at 1.3 Å, O at 2.1 Å (the cut goes through a plane of O₂, and leaves it partly filled, with O)", "on_the_relaxed_bare_face": "each element's outermost atom lies at a depth of 0.0 Å for O, 1.1 Å for Ta and 1.1 Å for Y", "hse06_gap_eV": 5.63, "r2scan_rvv10_gap_without_spin_orbit_coupling_eV": 4.56, "spin_orbit_coupling_included": true, "bare_ionisation_energy_eV": 8.63, "bare_electron_affinity_eV": 3.0}, "film": {"formula": "BiAlO3", "space_group": "R3c", "lattice_lengths_A": [5.351, 5.351, 13.242], "face": "(11-20)", "cells_in_the_ending": 1, "outer_planes_before_relaxing": "O₂, Bi₂Al₂O at 1.4 Å, O at 1.6 Å, O₄ at 2.7 Å (the cut goes through a plane of O₄, and leaves it partly filled, with O₂)", "on_the_relaxed_bare_face": "each element's outermost atom lies at a depth of 0.0 Å for Bi, 0.3 Å for O and 1.4 Å for Al", "note": "The lattice lengths are the unstrained crystal's, and the bare levels the strained film's.", "hse06_gap_eV": 3.56, "r2scan_rvv10_gap_without_spin_orbit_coupling_eV": 3.33, "spin_orbit_coupling_included": true, "bare_ionisation_energy_eV": 6.04, "bare_electron_affinity_eV": 2.49}, "fit": "2 cells of BiAlO₃(11-20) on 3 of YTaO₄(001), with [1-10-1] along [010], in 83.2 Å² and 266 atoms; the film is strained by +1.4% and +0.4% in the plane and −0.4% along its normal", "values": {"valence_offset_eV": 0.45, "conduction_offset_eV": -1.62, "work_of_separation_J_per_m2": 1.59, "shortest_distance_across_A": 1.86, "interface_dipole_eV": -2.14, "alignment": "straddling (type I), with the lower conduction edge in BiAlO₃ and the higher valence edge in BiAlO₃"}, "standard_errors": {}, "definitions": {"valence_offset_eV": "The film's valence edge less the substrate's.", "conduction_offset_eV": "The film's conduction edge less the substrate's.", "work_of_separation_J_per_m2": "The energy to part the interface into two relaxed slabs, with the film still strained.", "shortest_distance_across_A": "The shortest distance between an atom of the substrate and one of the film.", "interface_dipole_eV": "How far joining raises the film's levels against the substrate's, from where a common vacuum level puts them."}, "search": ["the learned potential PET-MAD, with D3's dispersion, relaxed 96 placings of 3 pairs of endings, and has a work of separation of 1.81 J/m² for this one, against its own bare slabs", "YTaO₄ ends, before relaxing and in one cell of its face, in O, O at 0.5 Å, YTa at 1.3 Å, O at 2.1 Å (the cut goes through a plane of O₂, and leaves it partly filled, with O)", "BiAlO₃ ends, before relaxing and in one cell of its face, in O₂, Bi₂Al₂O at 1.4 Å, O at 1.6 Å, O₄ at 2.7 Å (the cut goes through a plane of O₄, and leaves it partly filled, with O₂)"], "other_endings": ["with BiAlO₃ ending in O₂, Bi₂Al₂O at 1.4 Å, O at 1.7 Å, O₄ at 2.8 Å (the cut goes through a plane of O₄, and leaves it partly filled, with O₂), the search's own cells rank 0.09 J/m² behind in the same DFT, and that pair was taken no further", "with BiAlO₃ ending in O₂, Bi₂Al₂O at 1.2 Å, O at 1.5 Å, O₄ at 2.6 Å (the cut goes through a plane of O₄, and leaves it partly filled, with O₂), the search's own cells rank 0.30 J/m² behind in the same DFT, and that pair was taken no further"], "bonding": "shortest distance across 1.86 Å (Al–O, the film's atom first); contacts within 1.17 times their covalent radii and 0.7 Å of both atoms' shortest: Al–O 3.6 per nm² at 1.86–1.93 Å, O–Ta 2.4 per nm² at 2.06–2.11 Å, Bi–O 3.6 per nm² at 2.19–2.31 Å, O–Y 7.2 per nm² at 2.24–2.73 Å", "structure": {"cell_A": [[0.0, 5.432, 0.0], [-15.325, 0.0, 0.0], [0.0, 0.0, 50.4]], "symbols": "O O Y Ta O O O O Y Ta O O O O Y Ta O O O O Y Ta O O O O Y Ta O O O O Y Ta O O O O Y Ta O O O O Y Ta O O O O Y Ta O O O O Y Ta O O O O Y Ta O O O O Y Ta O O O O Y Ta O O O O Y Ta O O O O Y Ta O O O O Y Ta O O O O Y Ta O O O O Y Ta O O O O Y Ta O O O O Y Ta O O O O Y Ta O O O O O Bi Bi Al Al O O O O O O Bi Bi Al Al O O O O O O Bi Bi Al Al O O O O O O Bi Bi Al Al O O O O O O Bi Bi Al Al O O O O O O Bi Bi Al Al O O O O O O Bi Bi Al Al O O O O O O Bi Bi Al Al O O O O O O Bi Bi Al Al O O O O O O Bi Bi Al Al O O O O O O Bi Bi Al Al O O O O O O Bi Bi Al Al O O O O O O Bi Bi Al Al O O O O O O Bi Bi Al Al O O O", "substrate_atoms": 126, "positions_from_the_learned_potential_A": [[-10.01, 2.72, 6.69], [-6.91, 0.32, 6.86], [-8.39, 4.14, 7.77], [-5.81, 1.51, 7.73], [-9.6, 0.37, 8.48], [-7.12, 2.47, 8.82], [-9.77, 2.99, 9.3], [-7.18, 5.03, 9.55], [-8.57, 1.29, 10.38], [-6.0, 3.82, 10.39], [-9.97, 5.04, 11.19], [-7.35, 3.03, 11.6], [-10.08, 2.42, 11.81], [-7.49, 0.44, 12.23], [-8.86, 4.16, 13.02], [-6.31, 1.66, 13.02], [-5.13, 0.44, 13.81], [-7.64, 2.38, 14.3], [-5.28, 3.05, 14.37], [-7.79, 4.99, 14.86], [-9.16, 1.27, 15.65], [-6.61, 3.77, 15.65], [-5.43, 4.99, 16.44], [-7.94, 3.05, 16.92], [-5.58, 2.38, 17.0], [-8.09, 0.44, 17.49], [-9.46, 4.16, 18.28], [-6.91, 1.66, 18.28], [-5.73, 0.44, 19.07], [-8.24, 2.39, 19.53], [-5.87, 3.06, 19.64], [-8.34, 5.01, 20.12], [-9.68, 1.31, 20.93], [-7.14, 3.82, 20.94], [-5.96, 4.93, 21.81], [-8.48, 3.09, 22.16], [-6.16, 2.33, 22.29], [-8.62, 0.53, 22.77], [-9.89, 4.26, 23.44], [-7.43, 1.78, 23.68], [-6.56, 0.34, 24.57], [-8.92, 2.48, 24.81], [-4.91, 2.72, 6.69], [-1.8, 0.32, 6.86], [-3.28, 4.14, 7.77], [-0.7, 1.51, 7.73], [-4.49, 0.37, 8.48], [-2.02, 2.47, 8.82], [-4.66, 2.99, 9.3], [-2.07, 5.03, 9.55], [-3.46, 1.29, 10.38], [-0.89, 3.82, 10.39], [-4.86, 5.04, 11.19], [-2.24, 3.03, 11.6], [-4.97, 2.42, 11.81], [-2.38, 0.44, 12.23], [-3.75, 4.16, 13.02], [-1.2, 1.66, 13.02], [-0.02, 0.44, 13.81], [-2.53, 2.38, 14.3], [-0.17, 3.05, 14.37], [-2.68, 4.99, 14.86], [-4.06, 1.27, 15.65], [-1.5, 3.77, 15.65], [-0.32, 4.99, 16.44], [-2.83, 3.05, 16.92], [-0.47, 2.38, 17.0], [-2.98, 0.44, 17.49], [-4.36, 4.16, 18.28], [-1.8, 1.66, 18.28], [-0.62, 0.44, 19.07], [-3.13, 2.37, 19.52], [-0.77, 3.07, 19.67], [-3.25, 4.98, 20.09], [-4.66, 1.26, 20.93], [-2.14, 3.75, 20.95], [-1.1, 5.04, 21.92], [-3.47, 2.99, 22.08], [-1.02, 2.37, 22.27], [-3.67, 0.42, 22.72], [-4.7, 4.04, 23.61], [-2.08, 1.15, 23.46], [-0.38, 0.65, 24.15], [-2.58, 2.41, 24.72], [-15.12, 2.72, 6.69], [-12.02, 0.32, 6.86], [-13.49, 4.14, 7.77], [-10.92, 1.51, 7.73], [-14.7, 0.37, 8.48], [-12.23, 2.47, 8.82], [-14.88, 2.99, 9.3], [-12.28, 5.03, 9.55], [-13.68, 1.29, 10.38], [-11.11, 3.82, 10.39], [-15.08, 5.04, 11.19], [-12.46, 3.03, 11.6], [-15.19, 2.42, 11.81], [-12.6, 0.44, 12.23], [-13.97, 4.16, 13.02], [-11.42, 1.66, 13.02], [-10.24, 0.44, 13.81], [-12.75, 2.38, 14.3], [-10.39, 3.05, 14.37], [-12.9, 4.99, 14.86], [-14.27, 1.27, 15.65], [-11.72, 3.77, 15.65], [-10.54, 4.99, 16.44], [-13.05, 3.05, 16.92], [-10.69, 2.38, 17.0], [-13.2, 0.44, 17.49], [-14.57, 4.16, 18.28], [-12.02, 1.66, 18.28], [-10.84, 0.44, 19.07], [-13.35, 2.38, 19.53], [-10.99, 3.07, 19.66], [-13.49, 4.97, 20.05], [-14.89, 1.26, 20.86], [-12.3, 3.82, 20.9], [-11.09, 5.05, 21.64], [-13.66, 2.92, 22.08], [-11.25, 2.51, 22.35], [-13.67, 0.22, 22.5], [-15.0, 4.02, 23.59], [-12.63, 1.49, 23.34], [-11.3, 0.51, 24.15], [-13.5, 2.36, 24.77], [-2.31, 4.41, 43.71], [-5.73, 4.82, 43.48], [-0.07, 3.53, 42.56], [-15.2, 0.32, 42.5], [-3.78, 0.14, 42.83], [-5.9, 3.51, 42.14], [-1.86, 3.55, 42.21], [-4.05, 3.59, 41.98], [-1.8, 5.03, 41.17], [-6.14, 2.01, 41.18], [-6.24, 4.84, 40.91], [-1.94, 2.28, 40.95], [-3.97, 0.91, 39.89], [-3.78, 3.15, 39.66], [-0.03, 3.15, 39.61], [-2.02, 0.73, 39.75], [-5.84, 0.76, 39.72], [-0.15, 0.93, 39.42], [-5.8, 2.34, 38.54], [-2.25, 4.84, 38.43], [-2.21, 2.14, 38.33], [-5.79, 5.05, 38.22], [-0.13, 3.63, 37.24], [-15.23, 0.49, 37.04], [-3.74, 0.49, 37.05], [-5.83, 3.47, 37.04], [-2.0, 3.47, 37.04], [-3.96, 3.63, 36.84], [-1.96, 5.05, 35.86], [-6.09, 2.11, 35.77], [-6.09, 4.83, 35.64], [-1.96, 2.33, 35.56], [-3.96, 0.92, 34.58], [-3.74, 3.2, 34.37], [-15.23, 3.2, 34.38], [-2.0, 0.76, 34.38], [-5.83, 0.76, 34.38], [-0.13, 0.91, 34.17], [-5.79, 2.33, 33.19], [-2.26, 4.83, 33.11], [-2.26, 2.11, 32.98], [-5.79, 5.05, 32.89], [-0.13, 3.63, 31.91], [-15.23, 0.49, 31.7], [-3.74, 0.49, 31.72], [-5.83, 3.47, 31.71], [-2.0, 3.47, 31.71], [-3.96, 3.63, 31.51], [-1.98, 5.05, 30.49], [-6.05, 2.08, 30.5], [-6.05, 4.81, 30.32], [-1.96, 2.37, 30.18], [-3.94, 0.96, 29.2], [-3.68, 3.25, 29.04], [-15.13, 3.18, 28.93], [-1.97, 0.8, 29.03], [-5.82, 0.77, 29.09], [-0.13, 0.92, 28.9], [-5.82, 2.31, 27.93], [-2.28, 5.0, 27.61], [-2.31, 2.25, 27.53], [-5.8, 5.11, 27.58], [-0.44, 3.74, 25.93], [-15.17, 0.43, 26.27], [-3.83, 0.65, 26.48], [-5.9, 3.49, 26.58], [-2.27, 3.6, 26.13], [-4.17, 3.79, 26.2], [-2.62, 5.1, 24.87], [-6.22, 2.95, 24.87], [-9.98, 4.41, 43.71], [-13.39, 4.82, 43.48], [-7.73, 3.53, 42.56], [-7.53, 0.32, 42.5], [-11.45, 0.14, 42.83], [-13.56, 3.51, 42.14], [-9.52, 3.55, 42.21], [-11.71, 3.59, 41.98], [-9.46, 5.03, 41.17], [-13.8, 2.01, 41.18], [-13.9, 4.84, 40.91], [-9.6, 2.28, 40.95], [-11.63, 0.91, 39.89], [-11.45, 3.15, 39.66], [-7.7, 3.15, 39.61], [-9.69, 0.73, 39.75], [-13.5, 0.76, 39.72], [-7.81, 0.93, 39.42], [-13.46, 2.34, 38.54], [-9.91, 4.84, 38.43], [-9.87, 2.14, 38.33], [-13.46, 5.05, 38.22], [-7.79, 3.63, 37.24], [-7.57, 0.49, 37.04], [-11.4, 0.49, 37.05], [-13.49, 3.47, 37.04], [-9.66, 3.47, 37.04], [-11.63, 3.63, 36.84], [-9.63, 5.05, 35.86], [-13.75, 2.11, 35.77], [-13.75, 4.83, 35.64], [-9.63, 2.33, 35.56], [-11.63, 0.92, 34.58], [-11.4, 3.2, 34.37], [-7.57, 3.2, 34.38], [-9.66, 0.76, 34.38], [-13.49, 0.76, 34.38], [-7.79, 0.91, 34.17], [-13.46, 2.33, 33.19], [-9.92, 4.83, 33.11], [-9.92, 2.11, 32.98], [-13.46, 5.05, 32.89], [-7.79, 3.63, 31.91], [-7.57, 0.49, 31.7], [-11.4, 0.49, 31.72], [-13.49, 3.47, 31.71], [-9.66, 3.47, 31.71], [-11.63, 3.63, 31.51], [-9.64, 5.05, 30.59], [-13.71, 2.19, 30.32], [-13.77, 4.86, 30.36], [-9.68, 2.32, 30.23], [-11.65, 0.86, 29.22], [-11.39, 3.18, 29.05], [-7.6, 3.21, 29.18], [-9.68, 0.7, 29.09], [-13.51, 0.67, 29.0], [-7.8, 0.88, 29.01], [-13.55, 2.14, 27.59], [-9.89, 4.67, 27.98], [-9.8, 1.96, 27.61], [-13.53, 4.74, 27.72], [-7.73, 3.7, 26.88], [-7.73, 0.5, 26.57], [-11.32, 0.33, 26.38], [-13.23, 3.44, 26.28], [-9.5, 3.36, 26.43], [-11.42, 3.5, 26.17], [-9.44, 4.98, 25.51], [-13.55, 4.91, 25.21]], "relaxed_positions_A": [[-10.01, 2.72, 6.69], [-6.91, 0.32, 6.86], [-8.39, 4.14, 7.77], [-5.81, 1.51, 7.73], [-9.6, 0.37, 8.48], [-7.12, 2.47, 8.82], [-9.77, 2.99, 9.3], [-7.18, 5.03, 9.55], [-8.57, 1.29, 10.38], [-6.0, 3.82, 10.39], [-9.97, 5.04, 11.19], [-7.35, 3.03, 11.6], [-10.08, 2.42, 11.81], [-7.49, 0.44, 12.23], [-8.86, 4.16, 13.02], [-6.31, 1.66, 13.02], [-5.13, 0.44, 13.81], [-7.64, 2.38, 14.3], [-5.28, 3.05, 14.37], [-7.79, 4.99, 14.86], [-9.16, 1.27, 15.65], [-6.61, 3.77, 15.65], [-5.43, 4.99, 16.44], [-7.94, 3.05, 16.92], [-5.58, 2.38, 17.0], [-8.09, 0.44, 17.49], [-9.46, 4.16, 18.28], [-6.91, 1.66, 18.28], [-5.73, 0.44, 19.07], [-8.24, 2.39, 19.54], [-5.87, 3.06, 19.64], [-8.35, 5.01, 20.13], [-9.7, 1.31, 20.92], [-7.15, 3.81, 20.93], [-5.98, 4.95, 21.8], [-8.5, 3.08, 22.17], [-6.17, 2.34, 22.29], [-8.62, 0.52, 22.77], [-9.9, 4.26, 23.43], [-7.45, 1.78, 23.66], [-6.58, 0.31, 24.56], [-8.92, 2.47, 24.81], [-4.91, 2.72, 6.69], [-1.8, 0.32, 6.86], [-3.28, 4.14, 7.77], [-0.7, 1.51, 7.73], [-4.49, 0.37, 8.48], [-2.02, 2.47, 8.82], [-4.66, 2.99, 9.3], [-2.07, 5.03, 9.55], [-3.46, 1.29, 10.38], [-0.89, 3.82, 10.39], [-4.86, 5.04, 11.19], [-2.24, 3.03, 11.6], [-4.97, 2.42, 11.81], [-2.38, 0.44, 12.23], [-3.75, 4.16, 13.02], [-1.2, 1.66, 13.02], [-0.02, 0.44, 13.81], [-2.53, 2.38, 14.3], [-0.17, 3.05, 14.37], [-2.68, 4.99, 14.86], [-4.06, 1.27, 15.65], [-1.5, 3.77, 15.65], [-0.32, 4.99, 16.44], [-2.83, 3.05, 16.92], [-0.47, 2.38, 17.0], [-2.98, 0.44, 17.49], [-4.36, 4.16, 18.28], [-1.8, 1.66, 18.28], [-0.62, 0.44, 19.07], [-3.13, 2.38, 19.53], [-0.77, 3.07, 19.67], [-3.25, 5.0, 20.1], [-4.66, 1.26, 20.92], [-2.16, 3.74, 20.94], [-1.12, 5.04, 21.94], [-3.5, 3.01, 22.07], [-1.04, 2.37, 22.26], [-3.69, 0.42, 22.74], [-4.75, 4.05, 23.59], [-2.07, 1.13, 23.45], [-0.36, 0.66, 24.16], [-2.56, 2.4, 24.72], [-15.12, 2.72, 6.69], [-12.02, 0.32, 6.86], [-13.49, 4.14, 7.77], [-10.92, 1.51, 7.73], [-14.7, 0.37, 8.48], [-12.23, 2.47, 8.82], [-14.88, 2.99, 9.3], [-12.28, 5.03, 9.55], [-13.68, 1.29, 10.38], [-11.11, 3.82, 10.39], [-15.08, 5.04, 11.19], [-12.46, 3.03, 11.6], [-15.19, 2.42, 11.81], [-12.6, 0.44, 12.23], [-13.97, 4.16, 13.02], [-11.42, 1.66, 13.02], [-10.24, 0.44, 13.81], [-12.75, 2.38, 14.3], [-10.39, 3.05, 14.37], [-12.9, 4.99, 14.86], [-14.27, 1.27, 15.65], [-11.72, 3.77, 15.65], [-10.54, 4.99, 16.44], [-13.05, 3.05, 16.92], [-10.69, 2.38, 17.0], [-13.2, 0.44, 17.49], [-14.57, 4.16, 18.28], [-12.02, 1.66, 18.28], [-10.84, 0.44, 19.07], [-13.35, 2.37, 19.54], [-10.99, 3.07, 19.66], [-13.49, 4.97, 20.05], [-14.9, 1.26, 20.86], [-12.31, 3.81, 20.9], [-11.12, 5.05, 21.65], [-13.67, 2.92, 22.09], [-11.27, 2.5, 22.34], [-13.69, 0.21, 22.5], [-15.01, 4.02, 23.59], [-12.64, 1.49, 23.34], [-11.3, 0.52, 24.15], [-13.49, 2.35, 24.78], [-2.32, 4.41, 43.72], [-5.73, 4.82, 43.49], [-0.07, 3.53, 42.57], [-15.2, 0.32, 42.51], [-3.79, 0.14, 42.84], [-5.9, 3.51, 42.15], [-1.86, 3.55, 42.22], [-4.05, 3.59, 41.99], [-1.8, 5.03, 41.18], [-6.14, 2.01, 41.19], [-6.24, 4.84, 40.92], [-1.94, 2.28, 40.96], [-3.97, 0.91, 39.9], [-3.79, 3.15, 39.67], [-0.04, 3.15, 39.61], [-2.03, 0.73, 39.76], [-5.84, 0.76, 39.73], [-0.15, 0.93, 39.43], [-5.8, 2.34, 38.55], [-2.25, 4.84, 38.43], [-2.21, 2.14, 38.34], [-5.8, 5.05, 38.23], [-0.13, 3.63, 37.25], [-15.24, 0.49, 37.04], [-3.74, 0.49, 37.06], [-5.83, 3.47, 37.05], [-2.0, 3.47, 37.05], [-3.97, 3.63, 36.85], [-1.97, 5.05, 35.87], [-6.09, 2.11, 35.78], [-6.09, 4.83, 35.65], [-1.97, 2.33, 35.57], [-3.97, 0.92, 34.59], [-3.74, 3.2, 34.38], [-15.24, 3.2, 34.39], [-2.0, 0.76, 34.38], [-5.83, 0.76, 34.38], [-0.14, 0.91, 34.18], [-5.8, 2.33, 33.2], [-2.26, 4.83, 33.12], [-2.26, 2.11, 32.98], [-5.8, 5.05, 32.9], [-0.13, 3.63, 31.92], [-15.24, 0.49, 31.71], [-3.74, 0.49, 31.72], [-5.83, 3.47, 31.72], [-2.0, 3.47, 31.72], [-3.97, 3.63, 31.52], [-1.99, 5.06, 30.51], [-6.06, 2.08, 30.51], [-6.06, 4.81, 30.33], [-1.96, 2.37, 30.19], [-3.94, 0.97, 29.23], [-3.68, 3.25, 29.03], [-15.13, 3.18, 28.93], [-1.98, 0.79, 29.03], [-5.82, 0.77, 29.1], [-0.14, 0.92, 28.91], [-5.82, 2.3, 27.93], [-2.31, 4.99, 27.63], [-2.32, 2.25, 27.53], [-5.78, 5.11, 27.58], [-0.44, 3.74, 25.94], [-15.18, 0.43, 26.28], [-3.84, 0.64, 26.47], [-5.9, 3.47, 26.57], [-2.27, 3.59, 26.11], [-4.17, 3.78, 26.18], [-2.59, 5.09, 24.88], [-6.23, 2.91, 24.87], [-9.98, 4.41, 43.72], [-13.39, 4.82, 43.49], [-7.74, 3.53, 42.57], [-7.54, 0.32, 42.51], [-11.45, 0.14, 42.84], [-13.56, 3.51, 42.15], [-9.52, 3.55, 42.22], [-11.72, 3.59, 41.99], [-9.47, 5.03, 41.18], [-13.8, 2.01, 41.19], [-13.91, 4.84, 40.92], [-9.61, 2.28, 40.96], [-11.63, 0.91, 39.9], [-11.45, 3.15, 39.67], [-7.7, 3.15, 39.61], [-9.69, 0.73, 39.76], [-13.5, 0.76, 39.73], [-7.81, 0.93, 39.43], [-13.46, 2.34, 38.55], [-9.91, 4.84, 38.43], [-9.87, 2.14, 38.34], [-13.46, 5.05, 38.23], [-7.8, 3.63, 37.25], [-7.57, 0.49, 37.04], [-11.4, 0.49, 37.06], [-13.49, 3.47, 37.05], [-9.66, 3.47, 37.05], [-11.63, 3.63, 36.85], [-9.63, 5.05, 35.87], [-13.75, 2.11, 35.78], [-13.75, 4.83, 35.65], [-9.63, 2.33, 35.57], [-11.63, 0.92, 34.59], [-11.41, 3.2, 34.38], [-7.57, 3.2, 34.39], [-9.66, 0.76, 34.38], [-13.49, 0.76, 34.38], [-7.8, 0.91, 34.18], [-13.46, 2.33, 33.2], [-9.92, 4.83, 33.12], [-9.92, 2.11, 32.98], [-13.46, 5.05, 32.9], [-7.8, 3.63, 31.92], [-7.57, 0.49, 31.71], [-11.4, 0.49, 31.72], [-13.49, 3.47, 31.72], [-9.66, 3.47, 31.72], [-11.63, 3.63, 31.52], [-9.64, 5.05, 30.6], [-13.72, 2.2, 30.33], [-13.78, 4.86, 30.37], [-9.68, 2.33, 30.23], [-11.65, 0.86, 29.23], [-11.38, 3.18, 29.04], [-7.6, 3.2, 29.18], [-9.68, 0.7, 29.09], [-13.51, 0.67, 29.01], [-7.8, 0.88, 29.01], [-13.55, 2.14, 27.6], [-9.89, 4.66, 27.99], [-9.8, 1.96, 27.61], [-13.53, 4.73, 27.73], [-7.72, 3.71, 26.88], [-7.72, 0.49, 26.56], [-11.33, 0.33, 26.36], [-13.24, 3.43, 26.28], [-9.5, 3.36, 26.43], [-11.42, 3.51, 26.17], [-9.44, 4.98, 25.51], [-13.55, 4.91, 25.22]], "largest_force_eV_per_A": 0.034}, "notes_on_the_results": {"warnings": ["YTaO₄'s bare levels, and so the dipole, are those of its partly filled plane, and may be far from a real surface's. So may the line-up, where the crystals hardly bond.", "BiAlO₃'s bare levels, and so the dipole, are those of its partly filled plane, and may be far from a real surface's. So may the line-up, where the crystals hardly bond.", "The joined cell has rearranged, moving an atom of O in BiAlO₃ by 1.9 Å, and another search could end elsewhere.", "Alone, the slab of BiAlO₃ has rearranged, moving an atom of O by 2.3 Å. Its bare levels are that slab's, and the work is measured against it.", "The joined cell is the search's own, and wasn't started again from the lower bare film, so it may not be the lowest. A lower one would have a higher work, and could have another line-up and dipole.", "The comparison with measurements had each search's own bare slabs and joined cell, so it doesn't test a work that is found this way.", "The comparison with measurements had no search of the whole zone, and took every spin–orbit shift from r²SCAN, so it doesn't test how the edges of BiAlO₃ are found here."]}, "run_times": ["structure search with the learned potential PET-MAD and D3 (266 atoms): 1,771 s on 16 vCPUs (AMD EPYC).", "r²SCAN+rVV10 potentials and edges of a bulk crystal in our DFT code, 2 runs (10 to 12 atoms): 4 to 5 s each on 16 vCPUs (AMD EPYC).", "HSE06 band edges of a bulk crystal in our DFT code, 2 runs (10 to 12 atoms): 10 to 12 s each on 16 vCPUs (AMD EPYC).", "r²SCAN+rVV10 relaxation of a slab in our DFT code, 7 runs (126 to 266 atoms): 174 to 1,825 s each on 16 vCPUs (Intel Xeon).", "r²SCAN+rVV10 single point of a slab in our DFT code, 7 runs (126 to 266 atoms): 78 to 432 s each on 16 vCPUs (Intel Xeon).", "r²SCAN+rVV10 relaxation of the film that starts from the table's slab in our DFT code (140 atoms): 427 s on 16 vCPUs (Intel Xeon).", "r²SCAN+rVV10 single point of the film that starts from the table's slab in our DFT code (140 atoms): 137 s on 16 vCPUs (Intel Xeon).", "HSE06 band edges of YTaO₄, at listed points and over the zone, in our DFT code (12 atoms): 19 s on 16 vCPUs (Intel Xeon).", "HSE06 band edges of BiAlO₃, at listed points and over the zone, in our DFT code (10 atoms): 27 s on 16 vCPUs (AMD EPYC).", "HSE06 band edges of BiAlO₃ over the zone, without and with spin–orbit coupling, each started from r²SCAN, in our DFT code (10 atoms): 549 s on 16 vCPUs (Intel Xeon)."]}